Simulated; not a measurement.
{"material": "Pm-3m ScPd₃(100) on Ima2 Ba₂In₂O₅(100)", "family": "metals on semiconductors and insulators", "design": {"substrate": "Ba2In2O5", "film": "ScPd3", "fit": 1}, "method": "One abrupt interface between two stoichiometric slabs in vacuum, at 0 K, with the film strained to the substrate. Indices are on the axes of each space group's standard setting. Each crystal was relaxed beforehand in r²SCAN+rVV10 in VASP. The learned potential PET-MAD ranked its faces and endings, and with D3 chose the arrangement, and but for magnetic metals and some other magnets set the film's thinning and inner displacements and each slab's far face, which DFT holds as they are. r²SCAN+rVV10 in our DFT code (PAW, 480 eV, dipole correction) relaxed up to 6 Å on each side of the interface, and the same atoms of each slab alone, for up to three pairs of endings. The values are those of the pair with the highest work of separation less the cost of its two cuts, which is the potential's less what the bare slabs gain in DFT. Band edges are those of the unstrained bulk crystals in HSE06, plus any spin–orbit shift from r²SCAN in VASP, lined up by the atoms' potentials in each slab's middle, and followed to the interface along any field there.", "check_against_measurements": {"summary": "The barriers were compared with published measurements on 249 pairs, whatever face was measured and with a pair's two barriers related by its measured gap, and were 0.45 eV off for electrons and 0.53 for holes (root mean square), with the largest misses on wide gaps. Their differences between two substrates under one metal beat predicting none, though for electrons only narrowly without the gaps of over 5 eV, but those between two metals on one substrate didn't: they were 0.44 eV off against 0.38, though 70% of those measured at 0.2 eV or more had the right sign. The works were compared with those of 62 pairs, mostly from liquid drops on ceramics or glass and then raised by 28% (the median by which the solid metals' calculated surface energies exceed their liquids' measured surface tensions), and were 0.76 J/m² too high on average, most of all on nitrides, SiC and diamond, and their differences were worse than predicting none (1.04 against 0.54 J/m²). The dipole is unchecked. Where two metals' barriers were calculated to differ by 0.65 eV or more, the measured difference was typically a third of that, so a ranking of metals is the calculation's, and may not hold in real contacts. The 25 electron barriers that were calculated at 0.6 eV or less, with 1.5 eV or more for holes, were 0.5 eV too low on average. About a fifth of the library was added after this comparison: most of its magnets, ordered alloys and semimetals, every crystal of over 24 atoms, and those with Pr, Nd or a noble gas. Eleven electron barriers with those metals, seven of them Cr's, were then 0.77 eV off, or 0.43 without Cr on BN, which was 2.2 eV too low. Three more were stopped unfinished.", "properties": {"electron barrier": {"bar": "missed, with an error in a change of substrate of 0.63 eV, against a bar of 0.40 and 1.31 for predicting no change", "least_change_taken_as_resolved": "0.65 eV"}, "hole barrier": {"bar": "missed, with an error in a change of substrate of 0.80 eV, against a bar of 0.40 and 1.71 for predicting no change", "least_change_taken_as_resolved": "0.8 eV"}}, "failed": {"a barrier's change between two metals on one substrate": "an error of 0.44 eV, against a bar of 0.40 and 0.38 for predicting no change", "work of separation": "an error in a change of 1.04 J/m², against a bar of 0.45 and 0.54 for predicting no change"}}, "known_limit": "Against measurements of liquid metals on crystals with a gap, this method's works of separation did worse than predicting no change. They are those of ideal, clean faces, and can be many times the measured ones, above all on diamond, SiC and nitrides. Our DFT code often warns that a k-mesh, which is shifted off Γ, lacks the crystal's symmetry. For 107 bulk crystals with that warning, the HSE06 gaps were within 0.1 eV of VASP's. Its effect on the slabs is untested.", "warnings": ["Nothing tests how far the two crystals would react in time, or whether this interface could be grown. Other faces, endings or oxygen contents can give very different values."], "caution": "Some of these results are doubtful; see the notes after them.", "substrate": {"formula": "Ba2In2O5", "space_group": "Ima2", "lattice_lengths_A": [16.691, 6.109, 5.96], "face": "(100)", "cells_in_the_ending": 1, "outer_planes_before_relaxing": "InO, O₂ at 1.9 Å, Ba₂ at 2.4 Å (the cut goes through a plane of In₂O₂, and leaves it partly filled, with InO)", "on_the_relaxed_bare_face": "each element's outermost atom lies at a depth of 0.0 Å for O, 0.1 Å for In and 2.3 Å for Ba", "hse06_gap_eV": 2.18, "r2scan_rvv10_gap_without_spin_orbit_coupling_eV": 1.34, "spin_orbit_coupling_included": true, "bare_ionisation_energy_eV": 5.68, "bare_electron_affinity_eV": 3.5}, "film": {"formula": "ScPd3", "space_group": "Pm-3m", "lattice_lengths_A": [3.966, 3.966, 3.966], "face": "(100)", "cells_in_the_ending": 1, "outer_planes_before_relaxing": "ScPd, Pd₂ at 2.0 Å", "on_the_relaxed_bare_face": "each element's outermost atom lies at a depth of 0.0 Å for Pd and 0.1 Å for Sc", "note": "The lattice lengths are the unstrained crystal's, and the bare levels the strained film's.", "bare_work_function_eV": 4.38}, "fit": "5 cells of ScPd₃(100) on 2 of Ba₂In₂O₅(100), with [02-1] along [01-1], in 72.8 Å² and 168 atoms; the film is strained by −2.6% and −5.0% in the plane and +4.2% along its normal", "values": {"electron_barrier_eV": 0.49, "hole_barrier_eV": 1.69, "work_of_separation_J_per_m2": 2.74, "shortest_distance_across_A": 1.87, "interface_dipole_eV": 0.39}, "standard_errors": {}, "definitions": {"electron_barrier_eV": "The substrate's conduction edge less the Fermi level.", "hole_barrier_eV": "The Fermi level less the substrate's valence edge.", "work_of_separation_J_per_m2": "The energy to part the interface into two relaxed slabs, with the film still strained.", "shortest_distance_across_A": "The shortest distance between an atom of the substrate and one of the film.", "interface_dipole_eV": "How far joining raises the film's levels against the substrate's, from where a common vacuum level puts them."}, "search": ["the learned potential PET-MAD, with D3's dispersion, relaxed 32 placings of 2 pairs of endings, and has a work of separation of 2.86 J/m² for this one", "Ba₂In₂O₅ ends, before relaxing and in one cell of its face, in InO, O₂ at 1.9 Å, Ba₂ at 2.4 Å (the cut goes through a plane of In₂O₂, and leaves it partly filled, with InO)", "ScPd₃ ends, before relaxing and in one cell of its face, in ScPd, Pd₂ at 2.0 Å"], "other_endings": [], "bonding": "shortest distance across 1.87 Å (Sc–O, the film's atom first); contacts within 1.17 times their covalent radii and 0.7 Å of both atoms' shortest: Sc–O 8.2 per nm² at 1.87–2.05 Å, Pd–In 5.5 per nm² at 2.58–2.89 Å", "structure": {"cell_A": [[5.96, 6.109, 0.0], [-5.96, 6.109, 0.0], [0.0, 0.0, 51.2]], "symbols": "In O O O Ba Ba O O In In O O Ba Ba O O In In O O O O Ba Ba O O In In O O Ba Ba O O In In O O O O Ba Ba O O In In O O Ba Ba O O In O In O O O Ba Ba O O In In O O Ba Ba O O In In O O O O Ba Ba O O In In O O Ba Ba O O In In O O O O Ba Ba O O In In O O Ba Ba O O In O Pd Pd Sc Pd Pd Pd Sc Pd Pd Pd Sc Pd Pd Pd Sc Pd Pd Pd Sc Pd Pd Pd Sc Pd Pd Pd Sc Pd Pd Pd Sc Pd Pd Pd Sc Pd Pd Pd Sc Pd Pd Pd Sc Pd Pd Pd Sc Pd Pd Pd Sc Pd Pd Pd Sc Pd Pd Pd Sc Pd", "substrate_atoms": 108, "positions_from_the_learned_potential_A": [[2.97, 5.39, 7.31], [3.0, 3.66, 6.61], [-3.03, 6.49, 8.89], [-0.18, 8.88, 9.38], [-0.02, 6.33, 9.7], [-2.91, 9.04, 9.58], [1.51, 4.61, 11.34], [4.45, 4.67, 11.39], [-3.01, 6.11, 11.65], [-0.02, 9.21, 11.42], [-4.48, 7.63, 11.62], [-1.54, 7.62, 11.67], [-0.0, 12.13, 13.34], [2.98, 3.14, 13.34], [2.82, 5.78, 13.81], [-0.16, 9.49, 13.81], [0.15, 2.68, 15.7], [-2.83, 6.49, 15.7], [-3.76, 8.36, 15.7], [-0.78, 6.91, 15.7], [-0.16, 9.49, 17.59], [2.82, 5.78, 17.59], [2.98, 3.14, 18.05], [-0.0, 12.13, 18.05], [-1.5, 7.61, 19.73], [1.48, 1.55, 19.73], [-0.03, 9.16, 19.87], [-3.01, 6.11, 19.87], [4.46, 4.61, 20.0], [1.48, 4.56, 20.0], [-2.98, 9.08, 21.69], [-0.0, 6.2, 21.69], [-0.16, 8.84, 22.15], [-3.14, 6.44, 22.15], [3.13, 5.73, 24.04], [0.15, 3.43, 24.04], [-0.78, 11.42, 24.04], [2.2, 3.86, 24.04], [-3.14, 6.44, 25.93], [-0.16, 8.84, 25.93], [-0.0, 6.2, 26.4], [-2.98, 9.08, 26.4], [1.45, 4.58, 28.17], [4.45, 4.61, 28.02], [-3.03, 6.11, 28.18], [-0.01, 9.15, 28.19], [1.45, 1.55, 28.34], [-1.48, 7.57, 28.24], [-0.08, 12.01, 30.05], [-2.86, 9.18, 29.86], [3.06, 5.83, 30.52], [-0.04, 9.27, 30.32], [-3.38, 6.71, 32.38], [2.41, 2.99, 32.41], [-2.99, 5.39, 7.31], [-2.96, 3.66, 6.61], [2.93, 6.49, 8.89], [-0.18, 2.77, 9.38], [-0.02, 0.22, 9.7], [3.05, 9.04, 9.58], [-4.45, 4.61, 11.34], [-1.51, 4.67, 11.39], [2.95, 6.11, 11.65], [-0.02, 3.1, 11.42], [1.48, 7.63, 11.62], [4.42, 7.62, 11.67], [-0.0, 6.02, 13.34], [-2.98, 3.14, 13.34], [-3.14, 5.78, 13.81], [-0.16, 3.38, 13.81], [0.15, 8.78, 15.7], [3.13, 6.49, 15.7], [2.2, 8.36, 15.7], [-0.78, 0.8, 15.7], [-0.16, 3.38, 17.59], [-3.14, 5.78, 17.59], [-2.98, 3.14, 18.05], [-0.0, 6.02, 18.05], [4.46, 7.61, 19.73], [1.48, 7.66, 19.73], [-0.03, 3.05, 19.87], [2.95, 6.11, 19.87], [-1.5, 4.61, 20.0], [1.48, 10.66, 20.0], [2.98, 9.08, 21.69], [-0.0, 0.09, 21.69], [-0.16, 2.73, 22.15], [2.82, 6.44, 22.15], [-2.83, 5.73, 24.04], [0.15, 9.54, 24.04], [-0.78, 5.31, 24.04], [-3.76, 3.86, 24.04], [2.82, 6.44, 25.93], [-0.16, 2.73, 25.93], [-0.0, 0.09, 26.4], [2.98, 9.08, 26.4], [1.49, 10.69, 28.11], [-1.54, 4.59, 28.2], [2.95, 6.1, 28.21], [-0.06, 3.06, 28.29], [1.5, 7.62, 28.36], [4.44, 7.62, 28.42], [-0.07, 6.23, 30.09], [2.79, 9.22, 30.16], [-3.06, 6.11, 30.47], [-0.15, 3.29, 30.58], [3.26, 5.35, 32.5], [2.08, 8.92, 33.42], [-2.59, 4.76, 44.59], [0.99, 9.65, 44.59], [-4.38, 5.37, 42.63], [2.78, 9.04, 42.56], [-2.59, 4.76, 40.53], [0.99, 9.65, 40.53], [-4.38, 5.38, 38.5], [2.76, 9.03, 38.49], [-2.57, 4.73, 36.51], [0.96, 9.66, 36.41], [-3.97, 4.63, 34.34], [-0.91, 3.95, 34.44], [0.99, 3.54, 44.59], [-1.4, 2.32, 44.59], [-0.8, 4.15, 42.63], [0.39, 1.71, 42.56], [0.99, 3.54, 40.53], [-1.39, 2.32, 40.53], [-0.78, 4.16, 38.54], [0.44, 1.72, 38.49], [1.0, 3.52, 36.35], [-1.36, 2.29, 36.52], [0.4, 3.22, 32.36], [0.34, 1.11, 34.12], [2.18, 7.21, 44.59], [-0.2, 5.98, 44.59], [0.39, 7.81, 42.63], [1.59, 5.37, 42.56], [2.18, 7.2, 40.53], [-0.2, 5.98, 40.53], [0.38, 7.8, 38.52], [1.61, 5.35, 38.48], [2.13, 7.25, 36.41], [-0.19, 5.98, 36.5], [0.37, 8.08, 34.15], [1.36, 5.54, 34.34], [5.76, 5.98, 44.59], [3.37, 4.76, 44.59], [3.97, 6.59, 42.63], [-0.8, 10.26, 42.56], [5.76, 5.98, 40.53], [3.37, 4.76, 40.53], [3.98, 6.59, 38.51], [-0.82, 10.24, 38.47], [5.77, 5.99, 36.52], [3.34, 4.84, 36.36], [3.53, 7.77, 34.27], [-0.82, 10.68, 34.32], [-1.4, 8.43, 44.59], [-3.78, 7.2, 44.59], [2.78, 2.93, 42.63], [-1.99, 6.6, 42.56], [-1.39, 8.43, 40.53], [-3.78, 7.2, 40.53], [2.78, 2.94, 38.39], [-2.02, 6.63, 38.47], [-1.37, 8.46, 36.33], [-3.78, 7.17, 36.31], [2.85, 2.93, 34.4], [-1.82, 6.48, 34.43]], "relaxed_positions_A": [[2.97, 5.39, 7.31], [3.0, 3.66, 6.61], [-3.03, 6.49, 8.89], [-0.18, 8.88, 9.38], [-0.02, 6.33, 9.7], [-2.91, 9.04, 9.58], [1.51, 4.61, 11.34], [4.45, 4.67, 11.39], [-3.01, 6.11, 11.65], [-0.02, 9.21, 11.42], [-4.48, 7.63, 11.62], [-1.54, 7.62, 11.67], [-0.0, 12.13, 13.34], [2.98, 3.14, 13.34], [2.82, 5.78, 13.81], [-0.16, 9.49, 13.81], [0.15, 2.68, 15.7], [-2.83, 6.49, 15.7], [-3.76, 8.36, 15.7], [-0.78, 6.91, 15.7], [-0.16, 9.49, 17.59], [2.82, 5.78, 17.59], [2.98, 3.14, 18.05], [-0.0, 12.13, 18.05], [-1.5, 7.61, 19.73], [1.48, 1.55, 19.73], [-0.03, 9.16, 19.87], [-3.01, 6.11, 19.87], [4.46, 4.61, 20.0], [1.48, 4.56, 20.0], [-2.98, 9.08, 21.69], [-0.0, 6.2, 21.69], [-0.16, 8.84, 22.15], [-3.14, 6.44, 22.15], [3.13, 5.73, 24.04], [0.15, 3.43, 24.04], [-0.78, 11.42, 24.04], [2.2, 3.86, 24.04], [-3.14, 6.44, 25.93], [-0.16, 8.84, 25.93], [-0.0, 6.2, 26.4], [-2.98, 9.08, 26.4], [1.45, 4.59, 28.17], [4.45, 4.61, 28.02], [-3.03, 6.11, 28.19], [-0.0, 9.16, 28.18], [1.46, 1.56, 28.32], [-1.47, 7.56, 28.24], [-0.06, 12.02, 30.04], [-2.84, 9.18, 29.88], [3.06, 5.82, 30.52], [-0.04, 9.28, 30.31], [-3.39, 6.74, 32.38], [2.39, 3.0, 32.45], [-2.99, 5.39, 7.31], [-2.96, 3.66, 6.61], [2.93, 6.49, 8.89], [-0.18, 2.77, 9.38], [-0.02, 0.22, 9.7], [3.05, 9.04, 9.58], [-4.45, 4.61, 11.34], [-1.51, 4.67, 11.39], [2.95, 6.11, 11.65], [-0.02, 3.1, 11.42], [1.48, 7.63, 11.62], [4.42, 7.62, 11.67], [-0.0, 6.02, 13.34], [-2.98, 3.14, 13.34], [-3.14, 5.78, 13.81], [-0.16, 3.38, 13.81], [0.15, 8.78, 15.7], [3.13, 6.49, 15.7], [2.2, 8.36, 15.7], [-0.78, 0.8, 15.7], [-0.16, 3.38, 17.59], [-3.14, 5.78, 17.59], [-2.98, 3.14, 18.05], [-0.0, 6.02, 18.05], [4.46, 7.61, 19.73], [1.48, 7.66, 19.73], [-0.03, 3.05, 19.87], [2.95, 6.11, 19.87], [-1.5, 4.61, 20.0], [1.48, 10.66, 20.0], [2.98, 9.08, 21.69], [-0.0, 0.09, 21.69], [-0.16, 2.73, 22.15], [2.82, 6.44, 22.15], [-2.83, 5.73, 24.04], [0.15, 9.54, 24.04], [-0.78, 5.31, 24.04], [-3.76, 3.86, 24.04], [2.82, 6.44, 25.93], [-0.16, 2.73, 25.93], [-0.0, 0.09, 26.4], [2.98, 9.08, 26.4], [1.49, 10.69, 28.1], [-1.53, 4.59, 28.21], [2.96, 6.1, 28.21], [-0.05, 3.07, 28.29], [1.51, 7.63, 28.35], [4.45, 7.62, 28.41], [-0.06, 6.22, 30.08], [2.8, 9.22, 30.17], [-3.09, 6.13, 30.46], [-0.13, 3.3, 30.57], [3.25, 5.36, 32.5], [2.04, 8.93, 33.47], [-2.58, 4.74, 44.6], [0.99, 9.63, 44.6], [-4.37, 5.35, 42.64], [2.78, 9.02, 42.57], [-2.58, 4.74, 40.54], [0.99, 9.63, 40.54], [-4.37, 5.35, 38.52], [2.77, 9.0, 38.48], [-2.56, 4.7, 36.52], [0.96, 9.65, 36.43], [-3.99, 4.64, 34.38], [-0.87, 3.96, 34.45], [0.99, 3.52, 44.6], [-1.39, 2.3, 44.6], [-0.8, 4.13, 42.64], [0.4, 1.69, 42.57], [0.99, 3.52, 40.54], [-1.39, 2.29, 40.54], [-0.78, 4.14, 38.54], [0.44, 1.7, 38.48], [1.01, 3.5, 36.35], [-1.34, 2.28, 36.51], [0.38, 3.21, 32.36], [0.33, 1.13, 34.15], [2.18, 7.18, 44.6], [-0.2, 5.96, 44.6], [0.4, 7.79, 42.64], [1.59, 5.35, 42.57], [2.19, 7.18, 40.54], [-0.2, 5.96, 40.54], [0.38, 7.78, 38.52], [1.61, 5.34, 38.47], [2.14, 7.24, 36.41], [-0.19, 5.95, 36.49], [0.38, 8.03, 34.23], [1.41, 5.52, 34.36], [5.76, 5.96, 44.6], [3.38, 4.74, 44.6], [3.97, 6.57, 42.64], [-0.79, 10.24, 42.57], [5.76, 5.96, 40.54], [3.38, 4.74, 40.54], [3.97, 6.57, 38.53], [-0.82, 10.22, 38.48], [5.77, 5.97, 36.53], [3.36, 4.81, 36.38], [3.51, 7.79, 34.3], [-0.83, 10.69, 34.31], [-1.39, 8.41, 44.6], [-3.78, 7.18, 44.6], [2.78, 2.91, 42.64], [-1.99, 6.57, 42.57], [-1.39, 8.4, 40.54], [-3.77, 7.18, 40.54], [2.78, 2.91, 38.41], [-2.01, 6.61, 38.46], [-1.37, 8.43, 36.33], [-3.77, 7.13, 36.3], [2.82, 2.91, 34.45], [-1.83, 6.46, 34.41]], "largest_force_eV_per_A": 0.02}, "notes_on_the_results": {"warnings": ["Ba₂In₂O₅'s bare levels, and so the dipole, are those of its partly filled plane, and may be far from a real surface's. So may the line-up, where the crystals hardly bond.", "The joined cell has rearranged, moving an atom of O in Ba₂In₂O₅ by 1.2 Å and an atom of Pd in ScPd₃ by 2.5 Å, and another search could end elsewhere.", "The crystals have begun to react or mix, and the values include that. These atoms have lost at least half of their shortest bonds to their own crystal, and are bonded to the other: 1 O of Ba₂In₂O₅ (from In to Sc) and 1 Sc of ScPd₃ (from Pd to O).", "Alone, the slab of Ba₂In₂O₅ has rearranged, moving an atom of In by 3.3 Å. Its bare levels are that slab's, and the work is measured against it."]}, "run_times": ["structure search with the learned potential PET-MAD and D3 (168 atoms): 468 s on 16 vCPUs (AMD EPYC).", "r²SCAN+rVV10 potentials and edges of a bulk crystal in our DFT code (18 atoms): 17 s on 16 vCPUs (AMD EPYC).", "HSE06 band edges of a bulk crystal in our DFT code (18 atoms): 14 s on 60 vCPUs (AMD EPYC).", "r²SCAN+rVV10 relaxation of a slab in our DFT code, 3 runs (60 to 168 atoms): 37 to 384 s each on 16 vCPUs (AMD EPYC).", "r²SCAN+rVV10 single point of a slab in our DFT code (168 atoms): 317 s on 60 vCPUs (AMD EPYC).", "r²SCAN+rVV10 single point of a slab in our DFT code, 2 runs (60 to 108 atoms): 31 to 130 s each on 16 vCPUs (AMD EPYC)."]}